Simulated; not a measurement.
{"series": "Pairs of P on a site of N with a defect between the sites in wurtzite GaN, at the charge +3", "what_changes": "the partner", "about": "These values are gathered from the members' own records, and the series may have further members that aren't given here. A pair of members is compared in the methods that have both. The methods disagree on it if two put it in opposite orders, each by more than any stated margin, and it's otherwise too close to tell if one is within that margin. Signs are counted likewise. A percentage is null where the mean size is within the margin. Agreement between methods doesn't show that they're right.", "quantities": [{"quantity": "the relaxation volume with the Fermi level tied to the conduction band's edge, in Å³", "methods_and_checks": ["Plane-wave PAW DFT, from supercells' stresses, with each method on its own lattice. Against measurements, and as a share of their mean size, HSE06 missed the volumes of 12 dopants in Si, Ge, GaAs and diamond by 20% on average, the pressure shifts of 16 levels in Si, Ge, GaAs and InP by 19%, and the traceless dipoles of 6 defects in Si and diamond by 26%, with every clear sign right. Most of those levels' shifts are largely the band's own. No other host was checked, and so no oxide or nitride."], "members": [{"member": "an interstitial F", "HSE06": 44.9, "DD-r²SCAN": 43.8, "r²SCAN": 44.2}, {"member": "an interstitial Ga", "HSE06": 47.1, "DD-r²SCAN": 46.2, "r²SCAN": 46.7}], "agreement": {"margin": 0.7, "all methods": {"on_each_member's_sign": {"agree": 2, "disagree": 0}, "on_each_pair's_order": {"agree": 1, "disagree": 0}}, "DD-r²SCAN against HSE06": {"on_each_member's_sign": {"agree": 2, "disagree": 0}, "on_each_pair's_order": {"agree": 1, "disagree": 0}, "mean_difference": -1.0, "mean_absolute_difference_as_percent_of_the_mean_size": 2.2, "mean_absolute_difference_in_changes_between_members_as_percent_of_their_mean_size": 9.1}, "r²SCAN against HSE06": {"on_each_member's_sign": {"agree": 2, "disagree": 0}, "on_each_pair's_order": {"agree": 1, "disagree": 0}, "mean_difference": -0.55, "mean_absolute_difference_as_percent_of_the_mean_size": 1.2, "mean_absolute_difference_in_changes_between_members_as_percent_of_their_mean_size": 13.6}}}]}